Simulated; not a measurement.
{"material": "Pm-3m TmAu(100) on C2/m As₂Te₃(201)", "family": "metals on semiconductors and insulators", "design": {"substrate": "As2Te3", "film": "TmAu", "fit": 1}, "method": "One abrupt interface between two stoichiometric slabs in vacuum, at 0 K, with the film strained to the substrate. Indices are on the axes of each space group's standard setting. Each crystal was relaxed beforehand in r²SCAN+rVV10 in VASP. The learned potential PET-MAD ranked its faces and endings, and with D3 chose the arrangement, and but for magnetic metals and some other magnets set the film's thinning and inner displacements and each slab's far face, which DFT holds as they are. r²SCAN+rVV10 in our DFT code (PAW, 480 eV, dipole correction) relaxed up to 6 Å on each side of the interface, and the same atoms of each slab alone, for up to three pairs of endings. The values are those of the pair with the highest work of separation less the cost of its two cuts, which is the potential's less what the bare slabs gain in DFT. Band edges are those of the unstrained bulk crystals in HSE06, plus any spin–orbit shift from r²SCAN in VASP, lined up by the atoms' potentials in each slab's middle, and followed to the interface along any field there.", "check_against_measurements": {"summary": "The barriers were compared with published measurements on 249 pairs, whatever face was measured and with a pair's two barriers related by its measured gap, and were 0.45 eV off for electrons and 0.53 for holes (root mean square), with the largest misses on wide gaps. Their differences between two substrates under one metal beat predicting none, though for electrons only narrowly without the gaps of over 5 eV, but those between two metals on one substrate didn't: they were 0.44 eV off against 0.38, though 70% of those measured at 0.2 eV or more had the right sign. The works were compared with those of 62 pairs, mostly from liquid drops on ceramics or glass and then raised by 28% (the median by which the solid metals' calculated surface energies exceed their liquids' measured surface tensions), and were 0.76 J/m² too high on average, most of all on nitrides, SiC and diamond, and their differences were worse than predicting none (1.04 against 0.54 J/m²). The dipole is unchecked. Where two metals' barriers were calculated to differ by 0.65 eV or more, the measured difference was typically a third of that, so a ranking of metals is the calculation's, and may not hold in real contacts. The 25 electron barriers that were calculated at 0.6 eV or less, with 1.5 eV or more for holes, were 0.5 eV too low on average. About a fifth of the library was added after this comparison: most of its magnets, ordered alloys and semimetals, every crystal of over 24 atoms, and those with Pr, Nd or a noble gas. Eleven electron barriers with those metals, seven of them Cr's, were then 0.77 eV off, or 0.43 without Cr on BN, which was 2.2 eV too low. Three more were stopped unfinished.", "properties": {"electron barrier": {"bar": "missed, with an error in a change of substrate of 0.63 eV, against a bar of 0.40 and 1.31 for predicting no change", "least_change_taken_as_resolved": "0.65 eV"}, "hole barrier": {"bar": "missed, with an error in a change of substrate of 0.80 eV, against a bar of 0.40 and 1.71 for predicting no change", "least_change_taken_as_resolved": "0.8 eV"}}, "failed": {"a barrier's change between two metals on one substrate": "an error of 0.44 eV, against a bar of 0.40 and 0.38 for predicting no change", "work of separation": "an error in a change of 1.04 J/m², against a bar of 0.45 and 0.54 for predicting no change"}}, "known_limit": "Against measurements of liquid metals on crystals with a gap, this method's works of separation did worse than predicting no change. They are those of ideal, clean faces, and can be many times the measured ones, above all on diamond, SiC and nitrides. Where our DFT code holds a lanthanide's 4f shell in the core, it uses pslibrary's PAW files with an added f projector. That projector was set by agreement with VASP, so a repeat in VASP isn't wholly independent. Our DFT code often warns that a k-mesh, which is shifted off Γ, lacks the crystal's symmetry. For 107 bulk crystals with that warning, the HSE06 gaps were within 0.1 eV of VASP's. Its effect on the slabs is untested.", "warnings": ["Spin–orbit coupling may close or invert As₂Te₃'s gap, which these edges don't allow for, so they may be out by a few tenths of an eV.", "The 4f electrons of Tm are held in the core, as for a trivalent atom, by pslibrary's PAW files with an added f projector that was set by agreement with VASP.", "Nothing tests how far the two crystals would react in time, or whether this interface could be grown. Other faces, endings or oxygen contents can give very different values."], "caution": "Some of these results are doubtful; see the notes after them.", "substrate": {"formula": "As2Te3", "space_group": "C2/m", "lattice_lengths_A": [14.653, 4.022, 10.022], "face": "(201)", "cells_in_the_ending": 1, "outer_planes_before_relaxing": "Te, Te at 0.6 Å, AsTe at 1.3 Å, As at 1.9 Å", "on_the_relaxed_bare_face": "each element's outermost atom lies at a depth of 0.0 Å for Te and 1.4 Å for As", "hse06_gap_eV": 0.67, "r2scan_rvv10_gap_without_spin_orbit_coupling_eV": 0.57, "spin_orbit_coupling_included": true, "bare_ionisation_energy_eV": 4.99, "bare_electron_affinity_eV": 4.32}, "film": {"formula": "TmAu", "space_group": "Pm-3m", "lattice_lengths_A": [3.51, 3.51, 3.51], "face": "(100)", "cells_in_the_ending": 1, "outer_planes_before_relaxing": "Tm, Au at 1.8 Å", "on_the_relaxed_bare_face": "each element's outermost atom lies at a depth of 0.0 Å for Tm and 1.4 Å for Au", "note": "The lattice lengths are the unstrained crystal's, and the bare levels the strained film's.", "bare_work_function_eV": 3.4}, "fit": "8 cells of TmAu(100) on 2 of As₂Te₃(201), with [01-2] along [010], in 103.6 Å² and 144 atoms; the film is strained by +4.2% and +1.0% in the plane and −2.9% along its normal", "values": {"electron_barrier_eV": 0.28, "hole_barrier_eV": 0.38, "work_of_separation_J_per_m2": 2.72, "shortest_distance_across_A": 2.73, "interface_dipole_eV": -1.21}, "standard_errors": {}, "definitions": {"electron_barrier_eV": "The substrate's conduction edge less the Fermi level.", "hole_barrier_eV": "The Fermi level less the substrate's valence edge.", "work_of_separation_J_per_m2": "The energy to part the interface into two relaxed slabs, with the film still strained.", "shortest_distance_across_A": "The shortest distance between an atom of the substrate and one of the film.", "interface_dipole_eV": "How far joining raises the film's levels against the substrate's, from where a common vacuum level puts them."}, "search": ["the learned potential PET-MAD, with D3's dispersion, relaxed 32 placings of 2 pairs of endings, and has a work of separation of 3.02 J/m² for this one", "As₂Te₃ ends, before relaxing and in one cell of its face, in Te, Te at 0.6 Å, AsTe at 1.3 Å, As at 1.9 Å", "TmAu ends, before relaxing and in one cell of its face, in Tm, Au at 1.8 Å", "the potential has no spin, and was given Y in place of Tm"], "other_endings": [], "bonding": "shortest distance across 2.73 Å (Tm–As, the film's atom first); contacts within 1.17 times their covalent radii and 0.7 Å of both atoms' shortest: Tm–As 5.8 per nm² at 2.73–2.89 Å, Tm–Te 23.2 per nm² at 2.94–3.31 Å", "structure": {"cell_A": [[-8.043, 0.0, 0.0], [-2.011, -12.884, 0.0], [0.0, 0.0, 50.4]], "symbols": "Te Te As Te As As Te As Te Te Te Te As Te As As Te As Te Te Te Te As Te As As Te As Te Te Te Te As Te As As Te As Te Te Te Te As Te As As Te As Te Te Te Te As Te As As Te As Te Te Te Te As Te As As Te As Te Te Te Te As Te As As Te As Te Te Au Tm Au Tm Au Tm Au Tm Au Tm Au Tm Au Tm Au Tm Au Tm Au Tm Au Tm Au Tm Au Tm Au Tm Au Tm Au Tm Au Tm Au Tm Au Tm Au Tm Au Tm Au Tm Au Tm Au Tm Au Tm Au Tm Au Tm Au Tm Au Tm Au Tm Au Tm Au Tm", "substrate_atoms": 80, "positions_from_the_learned_potential_A": [[-6.03, -12.17, 7.38], [-4.02, -8.79, 7.94], [-4.01, -1.55, 8.68], [-6.04, -5.15, 8.64], [-4.02, -11.18, 9.22], [-6.04, -8.05, 9.82], [-6.02, -1.14, 10.43], [-4.02, -4.76, 10.42], [-6.03, -10.43, 11.11], [-4.02, -7.06, 11.71], [-6.03, -3.83, 13.03], [-4.02, -0.46, 13.67], [-6.03, -6.16, 14.26], [-4.02, -9.83, 14.41], [-4.02, -2.9, 14.95], [-4.02, -12.61, 15.52], [-4.02, -5.69, 16.06], [-6.03, -9.36, 16.2], [-6.03, -2.17, 16.8], [-6.03, -11.69, 17.44], [-4.02, -8.46, 18.71], [-6.03, -5.09, 19.35], [-4.02, -10.79, 19.95], [-4.02, -1.57, 20.09], [-6.03, -7.53, 20.63], [-4.02, -4.36, 21.2], [-6.03, -10.32, 21.74], [-6.03, -1.1, 21.88], [-4.02, -6.8, 22.48], [-6.03, -3.43, 23.12], [-4.16, -0.78, 24.72], [-4.0, -9.93, 24.86], [-4.55, -5.09, 27.21], [-6.36, -6.3, 25.78], [-4.44, -12.44, 26.06], [-5.95, -8.86, 26.38], [-6.36, -2.81, 28.79], [-4.73, -5.94, 29.57], [-6.72, -10.9, 29.14], [-3.44, -9.24, 29.08], [-2.0, -12.17, 7.38], [-8.04, -8.79, 7.94], [-8.03, -1.55, 8.68], [-2.02, -5.15, 8.64], [-8.04, -11.18, 9.22], [-2.01, -8.05, 9.82], [-2.0, -1.14, 10.43], [-8.04, -4.76, 10.42], [-2.0, -10.43, 11.11], [-8.04, -7.06, 11.71], [-2.01, -3.83, 13.03], [-8.04, -0.46, 13.67], [-2.01, -6.16, 14.26], [-8.04, -9.83, 14.41], [-8.04, -2.9, 14.95], [-8.04, -12.61, 15.52], [-8.04, -5.69, 16.06], [-2.01, -9.36, 16.2], [-2.01, -2.17, 16.8], [-2.01, -11.69, 17.44], [-8.04, -8.46, 18.71], [-2.01, -5.09, 19.35], [-8.04, -10.79, 19.95], [-8.04, -1.57, 20.09], [-2.01, -7.53, 20.63], [-8.04, -4.36, 21.2], [-2.01, -10.32, 21.74], [-2.01, -1.1, 21.88], [-8.04, -6.8, 22.48], [-2.01, -3.43, 23.12], [-0.16, -0.45, 25.01], [-7.85, -9.78, 24.76], [-0.91, -3.93, 26.31], [-2.34, -6.06, 26.13], [-8.81, -11.74, 26.54], [-1.94, -9.51, 26.57], [-3.25, -1.42, 29.1], [-0.7, -3.96, 28.68], [-1.99, -12.53, 29.16], [-8.18, -7.53, 29.08], [-6.44, -2.83, 43.02], [-5.55, -0.42, 41.5], [-6.43, -2.82, 39.66], [-5.55, -0.41, 37.93], [-6.43, -2.83, 36.22], [-5.56, -0.4, 34.4], [-6.43, -2.8, 32.74], [-5.63, -0.46, 30.78], [-1.66, -4.44, 43.02], [-0.78, -2.03, 41.5], [-1.65, -4.43, 39.66], [-0.77, -2.02, 37.93], [-1.65, -4.44, 36.22], [-0.78, -2.03, 34.41], [-1.64, -4.45, 32.57], [-0.8, -2.08, 30.81], [-4.93, -6.05, 43.02], [-4.05, -3.64, 41.5], [-4.92, -6.04, 39.66], [-4.04, -3.63, 37.93], [-4.92, -6.05, 36.22], [-4.03, -3.64, 34.44], [-4.92, -6.11, 32.78], [-4.07, -3.62, 30.96], [-8.2, -7.66, 43.02], [-7.31, -5.25, 41.5], [-8.19, -7.66, 39.66], [-7.31, -5.24, 37.93], [-8.19, -7.66, 36.22], [-7.31, -5.24, 34.38], [-8.14, -7.66, 32.74], [-7.22, -5.19, 30.75], [-3.42, -9.28, 43.02], [-2.54, -6.86, 41.5], [-3.41, -9.27, 39.66], [-2.53, -6.85, 37.93], [-3.41, -9.27, 36.22], [-2.52, -6.86, 34.41], [-3.45, -9.26, 32.69], [-2.44, -6.86, 30.85], [-6.69, -10.89, 43.02], [-5.81, -8.47, 41.5], [-6.68, -10.88, 39.66], [-5.8, -8.46, 37.93], [-6.68, -10.88, 36.22], [-5.8, -8.49, 34.4], [-6.68, -10.88, 32.71], [-5.79, -8.39, 30.73], [-9.96, -12.5, 43.02], [-9.07, -10.08, 41.5], [-9.95, -12.49, 39.66], [-9.07, -10.08, 37.93], [-9.95, -12.49, 36.22], [-9.08, -10.08, 34.38], [-9.97, -12.51, 32.72], [-9.09, -10.06, 30.76], [-3.17, -1.22, 43.02], [-4.3, -11.69, 41.5], [-3.16, -1.21, 39.66], [-4.29, -11.69, 37.93], [-3.16, -1.22, 36.22], [-4.29, -11.68, 34.4], [-3.16, -1.17, 32.78], [-4.36, -11.72, 30.75]], "relaxed_positions_A": [[-6.03, -12.17, 7.38], [-4.02, -8.79, 7.94], [-4.01, -1.55, 8.68], [-6.04, -5.15, 8.64], [-4.02, -11.18, 9.22], [-6.04, -8.05, 9.82], [-6.02, -1.14, 10.43], [-4.02, -4.76, 10.42], [-6.03, -10.43, 11.11], [-4.02, -7.06, 11.71], [-6.03, -3.83, 13.03], [-4.02, -0.46, 13.67], [-6.03, -6.16, 14.26], [-4.02, -9.83, 14.41], [-4.02, -2.9, 14.95], [-4.02, -12.61, 15.52], [-4.02, -5.69, 16.06], [-6.03, -9.36, 16.2], [-6.03, -2.17, 16.8], [-6.03, -11.69, 17.44], [-4.02, -8.46, 18.71], [-6.03, -5.09, 19.35], [-4.02, -10.79, 19.95], [-4.02, -1.57, 20.09], [-6.03, -7.53, 20.63], [-4.02, -4.36, 21.2], [-6.03, -10.32, 21.74], [-6.03, -1.1, 21.88], [-4.02, -6.8, 22.48], [-6.03, -3.43, 23.12], [-4.14, -0.81, 24.78], [-3.94, -9.96, 24.85], [-4.56, -5.07, 27.19], [-6.44, -6.23, 25.75], [-4.38, -12.46, 26.05], [-5.96, -8.78, 26.32], [-6.34, -2.78, 28.83], [-4.74, -5.92, 29.59], [-6.76, -10.89, 29.24], [-3.44, -9.23, 29.13], [-2.0, -12.17, 7.38], [-8.04, -8.79, 7.94], [-8.03, -1.55, 8.68], [-2.02, -5.15, 8.64], [-8.04, -11.18, 9.22], [-2.01, -8.05, 9.82], [-2.0, -1.14, 10.43], [-8.04, -4.76, 10.42], [-2.0, -10.43, 11.11], [-8.04, -7.06, 11.71], [-2.01, -3.83, 13.03], [-8.04, -0.46, 13.67], [-2.01, -6.16, 14.26], [-8.04, -9.83, 14.41], [-8.04, -2.9, 14.95], [-8.04, -12.61, 15.52], [-8.04, -5.69, 16.06], [-2.01, -9.36, 16.2], [-2.01, -2.17, 16.8], [-2.01, -11.69, 17.44], [-8.04, -8.46, 18.71], [-2.01, -5.09, 19.35], [-8.04, -10.79, 19.95], [-8.04, -1.57, 20.09], [-2.01, -7.53, 20.63], [-8.04, -4.36, 21.2], [-2.01, -10.32, 21.74], [-2.01, -1.1, 21.88], [-8.04, -6.8, 22.48], [-2.01, -3.43, 23.12], [-0.1, -0.51, 25.01], [-7.84, -9.77, 24.7], [-0.88, -4.03, 26.33], [-2.37, -6.14, 26.18], [-8.73, -11.76, 26.46], [-1.91, -9.53, 26.53], [-3.29, -1.4, 29.18], [-0.74, -3.82, 28.72], [-2.03, -12.54, 29.23], [-8.16, -7.5, 29.13], [-6.46, -2.82, 42.82], [-5.58, -0.41, 41.3], [-6.46, -2.81, 39.46], [-5.57, -0.4, 37.73], [-6.45, -2.81, 36.02], [-5.58, -0.39, 34.28], [-6.44, -2.82, 32.72], [-5.69, -0.47, 30.79], [-1.69, -4.43, 42.82], [-0.81, -2.02, 41.3], [-1.68, -4.42, 39.46], [-0.8, -2.01, 37.73], [-1.68, -4.42, 36.02], [-0.8, -2.02, 34.3], [-1.68, -4.45, 32.52], [-0.84, -2.09, 30.84], [-4.96, -6.04, 42.82], [-4.07, -3.63, 41.3], [-4.95, -6.03, 39.46], [-4.07, -3.62, 37.73], [-4.95, -6.04, 36.02], [-4.05, -3.62, 34.33], [-4.97, -6.09, 32.76], [-4.1, -3.61, 30.96], [-8.22, -7.65, 42.82], [-7.34, -5.24, 41.3], [-8.22, -7.64, 39.46], [-7.33, -5.23, 37.73], [-8.21, -7.65, 36.02], [-7.35, -5.23, 34.27], [-8.19, -7.69, 32.69], [-7.21, -5.15, 30.71], [-3.45, -9.26, 42.82], [-2.57, -6.85, 41.3], [-3.44, -9.25, 39.46], [-2.56, -6.84, 37.73], [-3.44, -9.26, 36.02], [-2.54, -6.84, 34.3], [-3.44, -9.23, 32.66], [-2.43, -6.8, 30.82], [-6.71, -10.87, 42.82], [-5.83, -8.46, 41.3], [-6.71, -10.86, 39.46], [-5.83, -8.45, 37.73], [-6.71, -10.87, 36.02], [-5.82, -8.47, 34.28], [-6.7, -10.85, 32.63], [-5.77, -8.36, 30.73], [-9.98, -12.48, 42.82], [-9.1, -10.07, 41.3], [-9.97, -12.47, 39.46], [-9.09, -10.06, 37.73], [-9.97, -12.48, 36.02], [-9.1, -10.06, 34.27], [-9.98, -12.47, 32.69], [-9.13, -10.04, 30.77], [-3.2, -1.21, 42.82], [-4.32, -11.68, 41.3], [-3.19, -1.2, 39.46], [-4.32, -11.67, 37.73], [-3.19, -1.2, 36.02], [-4.32, -11.65, 34.28], [-3.16, -1.13, 32.76], [-4.39, -11.72, 30.77]], "largest_force_eV_per_A": 0.051}, "notes_on_the_results": {"warnings": ["The joined cell has rearranged, moving an atom of As in As₂Te₃ by 3.0 Å, and another search could end elsewhere.", "The crystals have begun to react or mix, and the values include that. These atoms have lost at least half of their shortest bonds to their own crystal, and are bonded to the other: 2 As of As₂Te₃ (from Te to Tm) and 5 Te of As₂Te₃ (from As to Tm)."]}, "run_times": ["structure search with the learned potential PET-MAD and D3 (144 atoms): 250 s on 16 vCPUs (Intel Xeon).", "r²SCAN+rVV10 potentials and edges of a bulk crystal in our DFT code (10 atoms): 6 s on 16 vCPUs (AMD EPYC).", "HSE06 band edges of a bulk crystal in our DFT code (10 atoms): 19 s on 16 vCPUs (AMD EPYC).", "r²SCAN+rVV10 relaxation of a slab in our DFT code, 3 runs (64 to 144 atoms): 173 to 918 s each on 16 vCPUs (Intel Xeon).", "r²SCAN+rVV10 single point of a slab in our DFT code (144 atoms): 270 s on 60 vCPUs (AMD EPYC).", "r²SCAN+rVV10 single point of a slab in our DFT code, 2 runs (64 to 80 atoms): 306 to 359 s each on 16 vCPUs (Intel Xeon)."]}